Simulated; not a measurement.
{"material": "I-42d CdSnAs₂(101) on F-43m BP(110)", "family": "junctions of semiconductors and insulators", "design": {"substrate": "BP", "film": "CdSnAs2", "fit": 1}, "method": "One abrupt interface between two stoichiometric slabs in vacuum, at 0 K, with the film strained to the substrate. Indices are on the axes of each space group's standard setting. Each crystal was relaxed beforehand in r²SCAN+rVV10 in VASP. The learned potential PET-MAD ranked its faces and endings, and with D3 chose the arrangement, and but for magnetic metals and some other magnets set the film's thinning and inner displacements and each slab's far face, which DFT holds as they are. r²SCAN+rVV10 in our DFT code (PAW, 480 eV, dipole correction) relaxed up to 6 Å on each side of the interface, and the same atoms of each slab alone, for up to three pairs of endings. The values are those of the pair with the highest work of separation less the cost of its two cuts, which is the potential's less what the bare slabs gain in DFT. Band edges are those of the unstrained bulk crystals in HSE06, plus any spin–orbit shift from r²SCAN in VASP, lined up by the atoms' potentials in each slab's middle, and followed to the interface along any field there.", "check_against_measurements": {"summary": "The valence offsets were compared with published measurements on 103 pairs, whatever face was measured, and the conduction offsets on 40, many of them derived from measured gaps. They were 0.91 and 0.93 eV off (root mean square). Half of the valence offsets were within 0.38 eV, but 19 missed by over 1 eV, and the worst by 3.9 eV. Sorted afterwards, those with a face that is said to be made neutral by a partly filled plane, or with a warning of a field, did no better than predicting no change, and those with a gap of over 6 eV were about 1.2 eV off. The work and the dipole are unchecked. About a fifth of the library was added after this comparison: most of its magnets, ordered alloys and semimetals, every crystal of over 24 atoms, and those with Pr, Nd or a noble gas.", "properties": {"valence offset": {"bar": "missed, with a mean error in a change of 0.92 eV, against a bar of 0.35 and 1.76 for predicting no change", "least_change_taken_as_resolved": "0.95 eV"}, "conduction offset": {"bar": "missed, with a mean error in a change of 0.70 eV, against a bar of 0.35 and 1.42 for predicting no change", "least_change_taken_as_resolved": "0.95 eV"}}}, "known_limit": "Our DFT code often warns that a k-mesh, which is shifted off Γ, lacks the crystal's symmetry. For 107 bulk crystals with that warning, the HSE06 gaps were within 0.1 eV of VASP's. Its effect on the slabs is untested.", "warnings": ["Nothing tests how far the two crystals would react in time, or whether this interface could be grown. Other faces, endings or oxygen contents can give very different values."], "caution": "Some of these results are doubtful; see the notes after them.", "substrate": {"formula": "BP", "space_group": "F-43m", "lattice_lengths_A": [4.527, 4.527, 4.527], "face": "(110)", "cells_in_the_ending": 1, "outer_planes_before_relaxing": "BP, BP at 1.6 Å", "on_the_relaxed_bare_face": "each element's outermost atom lies at a depth of 0.0 Å for P and 0.5 Å for B", "hse06_gap_eV": 1.95, "r2scan_rvv10_gap_without_spin_orbit_coupling_eV": 1.38, "spin_orbit_coupling_included": false, "bare_ionisation_energy_eV": 6.09, "bare_electron_affinity_eV": 4.14}, "film": {"formula": "CdSnAs2", "space_group": "I-42d", "lattice_lengths_A": [6.121, 6.121, 11.989], "face": "(101)", "cells_in_the_ending": 2, "outer_planes_before_relaxing": "Cd, As at 0.7 Å, Cd at 1.4 Å, As₂ at 2.1 Å", "on_the_relaxed_bare_face": "each element's outermost atom lies at a depth of 0.0 Å for As, 0.6 Å for Cd and 2.2 Å for Sn", "note": "The lattice lengths are the unstrained crystal's, and the bare levels the strained film's.", "hse06_gap_eV": 0.19, "r2scan_rvv10_gap_without_spin_orbit_coupling_eV": 0.05, "spin_orbit_coupling_included": true, "bare_ionisation_energy_eV": 5.04, "bare_electron_affinity_eV": 4.85}, "fit": "2 cells of CdSnAs₂(101) on 6 of BP(110), with [010] along [1-10], in 86.9 Å² and 248 atoms; the film is strained by +4.6% and +0.9% in the plane and −2.6% along its normal", "values": {"valence_offset_eV": 0.62, "conduction_offset_eV": -1.14, "work_of_separation_J_per_m2": 0.62, "shortest_distance_across_A": 2.07, "interface_dipole_eV": -0.42, "alignment": "straddling (type I), with the lower conduction edge in CdSnAs₂ and the higher valence edge in CdSnAs₂"}, "standard_errors": {}, "definitions": {"valence_offset_eV": "The film's valence edge less the substrate's.", "conduction_offset_eV": "The film's conduction edge less the substrate's.", "work_of_separation_J_per_m2": "The energy to part the interface into two relaxed slabs, with the film still strained.", "shortest_distance_across_A": "The shortest distance between an atom of the substrate and one of the film.", "interface_dipole_eV": "How far joining raises the film's levels against the substrate's, from where a common vacuum level puts them."}, "search": ["the learned potential PET-MAD, with D3's dispersion, relaxed 32 placings, and has a work of separation of 0.65 J/m² for this one", "BP ends, before relaxing and in one cell of its face, in BP, BP at 1.6 Å", "CdSnAs₂(101) is made neutral by a partly filled outer plane, and ends, before relaxing and in 2 cells of its face, in Cd, As at 0.7 Å, Cd at 1.4 Å, As₂ at 2.1 Å"], "other_endings": [], "bonding": "shortest distance across 2.07 Å (As–B, the film's atom first); contacts within 1.17 times their covalent radii and 0.7 Å of both atoms' shortest: As–B 2.3 per nm² at 2.07–2.23 Å, Cd–P 2.3 per nm² at 2.53–2.56 Å, Sn–P 1.2 per nm² at 2.85 Å", "structure": {"cell_A": [[6.402, 0.0, 0.0], [0.0, 13.581, 0.0], [0.0, 0.0, 64.0]], "symbols": "B P B P B P B P B P B P B P B P B P B P B P B P B P B P B P B P B P B P B P B P B P B P B P B P B P B P B P B P B P B P B P B P B P B P B P B P B P B P B P B P B P B P B P B P B P B P B P B P B P B P B P B P B P B P B P B P B P B P B P B P B P B P B P B P B P B P B P B P B P B P B P B P B P B P B P B P B P B P B P B P B P B P B P B P Cd As Cd As As Sn Sn As As Sn Sn As As Cd Cd As As Cd Cd As As Sn Sn As As Sn Sn As As Cd Cd As As Cd Cd As As Sn Sn As As Sn Sn As As Cd Cd As As Cd Cd As As Sn Sn As As Sn Sn As As Cd Cd As As Cd Cd As As Sn Sn As As Sn Sn As As Cd As Cd", "substrate_atoms": 168, "positions_from_the_learned_potential_A": [[1.6, 2.03, 8.07], [0.0, 1.09, 7.6], [0.0, 0.0, 9.32], [1.6, 3.43, 9.34], [1.6, 2.26, 10.95], [0.0, 1.13, 10.94], [0.0, 0.0, 12.54], [1.6, 3.4, 12.54], [1.6, 2.26, 14.14], [0.0, 1.13, 14.14], [0.0, 0.0, 15.74], [1.6, 3.4, 15.74], [1.6, 2.26, 17.34], [0.0, 1.13, 17.34], [0.0, 0.0, 18.94], [1.6, 3.4, 18.94], [1.6, 2.26, 20.55], [0.0, 1.13, 20.55], [0.0, 0.0, 22.15], [1.6, 3.4, 22.15], [1.6, 2.27, 23.75], [6.4, 1.14, 23.73], [0.0, 0.02, 25.33], [1.6, 3.4, 25.36], [1.6, 2.27, 26.99], [6.39, 1.2, 26.93], [6.37, 13.41, 28.21], [1.61, 3.39, 28.69], [1.6, 6.56, 8.07], [0.0, 5.61, 7.6], [0.0, 4.53, 9.32], [1.6, 7.95, 9.34], [1.6, 6.79, 10.95], [0.0, 5.66, 10.94], [0.0, 4.53, 12.54], [1.6, 7.92, 12.54], [1.6, 6.79, 14.14], [0.0, 5.66, 14.14], [0.0, 4.53, 15.74], [1.6, 7.92, 15.74], [1.6, 6.79, 17.34], [0.0, 5.66, 17.34], [0.0, 4.53, 18.94], [1.6, 7.92, 18.94], [1.6, 6.79, 20.55], [0.0, 5.66, 20.55], [0.0, 4.53, 22.15], [1.6, 7.92, 22.15], [1.6, 6.79, 23.73], [6.4, 5.66, 23.76], [6.4, 4.53, 25.38], [1.59, 7.9, 25.34], [1.59, 6.73, 26.91], [6.39, 5.63, 27.03], [6.36, 4.48, 28.65], [1.6, 7.9, 28.44], [1.6, 11.08, 8.07], [0.0, 10.14, 7.6], [0.0, 9.06, 9.32], [1.6, 12.48, 9.34], [1.6, 11.32, 10.95], [0.0, 10.18, 10.94], [0.0, 9.05, 12.54], [1.6, 12.45, 12.54], [1.6, 11.32, 14.14], [0.0, 10.19, 14.14], [0.0, 9.05, 15.74], [1.6, 12.45, 15.74], [1.6, 11.32, 17.34], [0.0, 10.19, 17.34], [0.0, 9.05, 18.94], [1.6, 12.45, 18.94], [1.6, 11.32, 20.55], [0.0, 10.19, 20.55], [0.0, 9.05, 22.15], [1.6, 12.45, 22.15], [1.6, 11.31, 23.74], [6.4, 10.18, 23.75], [6.4, 9.05, 25.36], [1.59, 12.45, 25.32], [1.58, 11.31, 26.91], [6.39, 10.19, 26.98], [6.37, 8.97, 28.49], [1.61, 12.52, 28.5], [4.8, 2.03, 8.07], [3.2, 1.09, 7.6], [3.2, 0.0, 9.32], [4.8, 3.43, 9.34], [4.8, 2.26, 10.95], [3.2, 1.13, 10.94], [3.2, 0.0, 12.54], [4.8, 3.4, 12.54], [4.8, 2.26, 14.14], [3.2, 1.13, 14.14], [3.2, 0.0, 15.74], [4.8, 3.4, 15.74], [4.8, 2.26, 17.34], [3.2, 1.13, 17.34], [3.2, 0.0, 18.94], [4.8, 3.4, 18.94], [4.8, 2.26, 20.55], [3.2, 1.13, 20.55], [3.2, 0.0, 22.15], [4.8, 3.4, 22.15], [4.8, 2.27, 23.74], [3.2, 1.14, 23.73], [3.2, 0.0, 25.32], [4.8, 3.41, 25.34], [4.8, 2.31, 26.95], [3.22, 1.2, 26.91], [3.24, 13.42, 28.18], [4.79, 3.32, 28.68], [4.8, 6.56, 8.07], [3.2, 5.61, 7.6], [3.2, 4.53, 9.32], [4.8, 7.95, 9.34], [4.8, 6.79, 10.95], [3.2, 5.66, 10.94], [3.2, 4.53, 12.54], [4.8, 7.92, 12.54], [4.8, 6.79, 14.14], [3.2, 5.66, 14.14], [3.2, 4.53, 15.74], [4.8, 7.92, 15.74], [4.8, 6.79, 17.34], [3.2, 5.66, 17.34], [3.2, 4.53, 18.94], [4.8, 7.92, 18.94], [4.8, 6.79, 20.55], [3.2, 5.66, 20.55], [3.2, 4.53, 22.15], [4.8, 7.92, 22.15], [4.8, 6.79, 23.74], [3.2, 5.66, 23.74], [3.2, 4.52, 25.33], [4.8, 7.9, 25.35], [4.79, 6.76, 26.95], [3.2, 5.65, 26.94], [3.23, 4.3, 28.27], [4.77, 7.85, 28.6], [4.8, 11.08, 8.07], [3.2, 10.14, 7.6], [3.2, 9.06, 9.32], [4.8, 12.48, 9.34], [4.8, 11.32, 10.95], [3.2, 10.18, 10.94], [3.2, 9.05, 12.54], [4.8, 12.45, 12.54], [4.8, 11.32, 14.14], [3.2, 10.19, 14.14], [3.2, 9.05, 15.74], [4.8, 12.45, 15.74], [4.8, 11.32, 17.34], [3.2, 10.19, 17.34], [3.2, 9.05, 18.94], [4.8, 12.45, 18.94], [4.8, 11.32, 20.55], [3.2, 10.19, 20.55], [3.2, 9.05, 22.15], [4.8, 12.45, 22.15], [4.8, 11.32, 23.74], [3.2, 10.18, 23.75], [3.2, 9.04, 25.34], [4.81, 12.46, 25.33], [4.82, 11.34, 26.94], [3.21, 10.24, 26.93], [3.23, 8.83, 28.19], [4.81, 12.45, 28.65], [4.88, 0.93, 55.85], [2.97, 2.46, 56.4], [4.42, 4.22, 55.07], [3.15, 6.55, 55.01], [0.3, 13.01, 54.9], [4.58, 8.32, 53.77], [1.75, 1.58, 54.27], [0.16, 3.64, 53.6], [3.35, 10.58, 53.89], [1.66, 5.72, 52.99], [4.96, 12.48, 52.96], [0.21, 7.82, 52.24], [3.36, 0.92, 52.26], [1.84, 9.93, 51.73], [4.9, 3.0, 51.61], [3.26, 5.03, 51.0], [0.1, 11.81, 50.95], [4.91, 7.04, 50.32], [1.71, 0.25, 50.32], [3.34, 9.1, 49.64], [0.14, 2.31, 49.64], [4.91, 11.14, 48.98], [1.71, 4.35, 48.98], [0.18, 6.42, 48.33], [3.38, 13.21, 48.33], [1.7, 8.48, 47.67], [4.91, 1.69, 47.67], [0.14, 10.52, 47.01], [3.34, 3.73, 47.01], [1.71, 12.58, 46.33], [4.91, 5.79, 46.33], [3.28, 7.82, 45.67], [0.08, 1.03, 45.67], [4.91, 9.85, 45.01], [1.71, 3.06, 45.01], [3.34, 11.91, 44.33], [0.14, 5.12, 44.33], [4.91, 0.37, 43.67], [1.71, 7.16, 43.67], [0.18, 9.22, 43.02], [3.38, 2.43, 43.02], [1.7, 11.29, 42.36], [4.91, 4.5, 42.36], [0.14, 13.33, 41.7], [3.34, 6.54, 41.7], [1.71, 1.81, 41.02], [4.91, 8.6, 41.02], [3.28, 10.63, 40.36], [0.08, 3.84, 40.36], [4.91, 12.65, 39.7], [1.71, 5.86, 39.7], [3.34, 1.14, 39.02], [0.14, 7.93, 39.02], [4.91, 3.18, 38.36], [1.71, 9.97, 38.36], [0.18, 12.03, 37.7], [3.38, 5.24, 37.7], [1.7, 0.51, 37.05], [4.91, 7.3, 37.05], [0.14, 2.56, 36.39], [3.34, 9.35, 36.39], [1.71, 4.62, 35.71], [4.91, 11.41, 35.71], [3.39, 13.55, 35.16], [0.01, 6.51, 34.96], [5.04, 1.92, 34.19], [1.66, 8.52, 34.52], [3.26, 3.85, 33.49], [0.31, 10.72, 33.97], [4.89, 5.84, 32.84], [1.72, 12.9, 33.3], [0.09, 1.02, 32.08], [3.46, 8.01, 32.65], [1.57, 3.11, 31.5], [4.87, 10.21, 32.17], [0.15, 5.23, 30.74], [3.81, 12.54, 31.69], [1.73, 7.28, 30.92], [0.21, 9.46, 30.47], [1.95, 11.2, 30.62]], "relaxed_positions_A": [[1.6, 2.03, 8.07], [0.0, 1.09, 7.6], [0.0, 0.0, 9.32], [1.6, 3.43, 9.34], [1.6, 2.26, 10.95], [0.0, 1.13, 10.94], [0.0, 0.0, 12.54], [1.6, 3.4, 12.54], [1.6, 2.26, 14.14], [0.0, 1.13, 14.14], [0.0, 0.0, 15.74], [1.6, 3.4, 15.74], [1.6, 2.26, 17.34], [0.0, 1.13, 17.34], [0.0, 0.0, 18.94], [1.6, 3.4, 18.94], [1.6, 2.26, 20.55], [0.0, 1.13, 20.55], [0.0, 0.0, 22.15], [1.6, 3.4, 22.15], [1.6, 2.27, 23.76], [6.4, 1.14, 23.75], [0.0, 0.01, 25.35], [1.6, 3.41, 25.37], [1.61, 2.3, 27.0], [6.39, 1.22, 26.95], [6.37, 13.4, 28.19], [1.61, 3.4, 28.72], [1.6, 6.56, 8.07], [0.0, 5.61, 7.6], [0.0, 4.53, 9.32], [1.6, 7.95, 9.34], [1.6, 6.79, 10.95], [0.0, 5.66, 10.94], [0.0, 4.53, 12.54], [1.6, 7.92, 12.54], [1.6, 6.79, 14.14], [0.0, 5.66, 14.14], [0.0, 4.53, 15.74], [1.6, 7.92, 15.74], [1.6, 6.79, 17.34], [0.0, 5.66, 17.34], [0.0, 4.53, 18.94], [1.6, 7.92, 18.94], [1.6, 6.79, 20.55], [0.0, 5.66, 20.55], [0.0, 4.53, 22.15], [1.6, 7.92, 22.15], [1.6, 6.79, 23.74], [6.4, 5.66, 23.76], [6.4, 4.53, 25.38], [1.6, 7.9, 25.35], [1.6, 6.72, 26.92], [6.39, 5.63, 27.04], [6.36, 4.48, 28.67], [1.62, 7.88, 28.48], [1.6, 11.08, 8.07], [0.0, 10.14, 7.6], [0.0, 9.06, 9.32], [1.6, 12.48, 9.34], [1.6, 11.32, 10.95], [0.0, 10.18, 10.94], [0.0, 9.05, 12.54], [1.6, 12.45, 12.54], [1.6, 11.32, 14.14], [0.0, 10.19, 14.14], [0.0, 9.05, 15.74], [1.6, 12.45, 15.74], [1.6, 11.32, 17.34], [0.0, 10.19, 17.34], [0.0, 9.05, 18.94], [1.6, 12.45, 18.94], [1.6, 11.32, 20.55], [0.0, 10.19, 20.55], [0.0, 9.05, 22.15], [1.6, 12.45, 22.15], [1.6, 11.32, 23.74], [6.4, 10.18, 23.76], [6.4, 9.04, 25.36], [1.6, 12.45, 25.34], [1.6, 11.28, 26.91], [6.4, 10.16, 26.98], [6.38, 8.95, 28.5], [1.61, 12.51, 28.48], [4.8, 2.03, 8.07], [3.2, 1.09, 7.6], [3.2, 0.0, 9.32], [4.8, 3.43, 9.34], [4.8, 2.26, 10.95], [3.2, 1.13, 10.94], [3.2, 0.0, 12.54], [4.8, 3.4, 12.54], [4.8, 2.26, 14.14], [3.2, 1.13, 14.14], [3.2, 0.0, 15.74], [4.8, 3.4, 15.74], [4.8, 2.26, 17.34], [3.2, 1.13, 17.34], [3.2, 0.0, 18.94], [4.8, 3.4, 18.94], [4.8, 2.26, 20.55], [3.2, 1.13, 20.55], [3.2, 0.0, 22.15], [4.8, 3.4, 22.15], [4.8, 2.27, 23.75], [3.2, 1.14, 23.75], [3.2, 0.0, 25.34], [4.8, 3.41, 25.35], [4.79, 2.33, 26.96], [3.22, 1.22, 26.93], [3.25, 13.4, 28.16], [4.8, 3.29, 28.75], [4.8, 6.56, 8.07], [3.2, 5.61, 7.6], [3.2, 4.53, 9.32], [4.8, 7.95, 9.34], [4.8, 6.79, 10.95], [3.2, 5.66, 10.94], [3.2, 4.53, 12.54], [4.8, 7.92, 12.54], [4.8, 6.79, 14.14], [3.2, 5.66, 14.14], [3.2, 4.53, 15.74], [4.8, 7.92, 15.74], [4.8, 6.79, 17.34], [3.2, 5.66, 17.34], [3.2, 4.53, 18.94], [4.8, 7.92, 18.94], [4.8, 6.79, 20.55], [3.2, 5.66, 20.55], [3.2, 4.53, 22.15], [4.8, 7.92, 22.15], [4.8, 6.79, 23.74], [3.2, 5.67, 23.74], [3.2, 4.52, 25.32], [4.81, 7.9, 25.36], [4.79, 6.76, 26.96], [3.21, 5.64, 26.94], [3.24, 4.28, 28.28], [4.8, 7.81, 28.64], [4.8, 11.08, 8.07], [3.2, 10.14, 7.6], [3.2, 9.06, 9.32], [4.8, 12.48, 9.34], [4.8, 11.32, 10.95], [3.2, 10.18, 10.94], [3.2, 9.05, 12.54], [4.8, 12.45, 12.54], [4.8, 11.32, 14.14], [3.2, 10.19, 14.14], [3.2, 9.05, 15.74], [4.8, 12.45, 15.74], [4.8, 11.32, 17.34], [3.2, 10.19, 17.34], [3.2, 9.05, 18.94], [4.8, 12.45, 18.94], [4.8, 11.32, 20.55], [3.2, 10.19, 20.55], [3.2, 9.05, 22.15], [4.8, 12.45, 22.15], [4.8, 11.32, 23.75], [3.2, 10.18, 23.75], [3.2, 9.02, 25.34], [4.81, 12.46, 25.35], [4.82, 11.31, 26.93], [3.22, 10.21, 26.94], [3.25, 8.79, 28.19], [4.81, 12.42, 28.63], [4.87, 0.91, 55.91], [2.95, 2.44, 56.47], [4.4, 4.2, 55.13], [3.14, 6.53, 55.08], [0.29, 12.99, 54.97], [4.57, 8.3, 53.83], [1.74, 1.56, 54.34], [0.15, 3.63, 53.67], [3.34, 10.56, 53.96], [1.64, 5.7, 53.06], [4.95, 12.46, 53.03], [0.19, 7.8, 52.31], [3.34, 0.91, 52.32], [1.83, 9.91, 51.79], [4.89, 2.98, 51.68], [3.25, 5.02, 51.06], [0.09, 11.8, 51.02], [4.9, 7.02, 50.38], [1.7, 0.23, 50.38], [3.32, 9.08, 49.71], [0.12, 2.29, 49.71], [4.89, 11.12, 49.05], [1.69, 4.33, 49.05], [0.17, 6.4, 48.39], [3.37, 13.19, 48.39], [1.69, 8.46, 47.73], [4.89, 1.67, 47.73], [0.12, 10.5, 47.08], [3.33, 3.71, 47.08], [1.7, 12.57, 46.4], [4.9, 5.78, 46.4], [3.27, 7.8, 45.74], [0.06, 1.01, 45.74], [4.9, 9.83, 45.07], [1.7, 3.04, 45.07], [3.32, 11.89, 44.4], [0.12, 5.1, 44.4], [4.89, 0.35, 43.74], [1.69, 7.14, 43.74], [0.17, 9.2, 43.08], [3.37, 2.41, 43.08], [1.69, 11.27, 42.42], [4.89, 4.48, 42.42], [0.12, 13.31, 41.77], [3.33, 6.52, 41.77], [1.7, 1.79, 41.09], [4.9, 8.58, 41.09], [3.27, 10.61, 40.43], [0.06, 3.82, 40.43], [4.9, 12.64, 39.76], [1.7, 5.84, 39.76], [3.32, 1.12, 39.09], [0.12, 7.91, 39.09], [4.89, 3.16, 38.43], [1.69, 9.95, 38.43], [0.17, 12.01, 37.77], [3.37, 5.22, 37.77], [1.69, 0.49, 37.11], [4.89, 7.28, 37.11], [0.12, 2.54, 36.46], [3.33, 9.33, 36.46], [1.7, 4.6, 35.78], [4.9, 11.39, 35.78], [3.36, 13.54, 35.23], [-0.02, 6.47, 35.01], [5.04, 1.89, 34.24], [1.65, 8.46, 34.59], [3.23, 3.82, 33.51], [0.3, 10.68, 34.03], [4.86, 5.83, 32.88], [1.7, 12.84, 33.36], [0.06, 0.93, 32.11], [3.46, 8.02, 32.69], [1.51, 3.06, 31.55], [4.87, 10.24, 32.21], [0.15, 5.21, 30.77], [3.77, 12.54, 31.73], [1.74, 7.26, 30.96], [0.19, 9.44, 30.5], [1.94, 11.19, 30.61]], "largest_force_eV_per_A": 0.024}, "notes_on_the_results": {"warnings": ["CdSnAs₂'s bare levels, and so the dipole, are those of its partly filled plane, and may be far from a real surface's. So may the line-up, where the crystals hardly bond.", "r²SCAN inverts CdSnAs₂'s bands, at least with spin–orbit coupling, so its shifts are those of its p and s levels at Γ, which were told apart once beforehand. Its edges are less sure for that.", "The joined cell has rearranged, moving an atom of Cd in CdSnAs₂ by 1.5 Å, and another search could end elsewhere.", "Alone, the slab of CdSnAs₂ has rearranged, moving an atom of Cd by 1.3 Å. Its bare levels are that slab's, and the work is measured against it."]}, "run_times": ["structure search with the learned potential PET-MAD and D3 (248 atoms): 652 s on 16 vCPUs (AMD EPYC).", "r²SCAN+rVV10 potentials and edges of a bulk crystal in our DFT code, 2 runs (2 to 8 atoms): 6 to 7 s each on 16 vCPUs (AMD EPYC, Intel Xeon).", "HSE06 band edges of a bulk crystal in our DFT code, 2 runs (2 to 8 atoms): 7 to 13 s each on 16 vCPUs (AMD EPYC, Intel Xeon).", "r²SCAN+rVV10 relaxation of a slab in our DFT code, 3 runs (80 to 248 atoms): 171 to 2,559 s each on 16 vCPUs (Intel Xeon).", "r²SCAN+rVV10 single point of a slab in our DFT code, 3 runs (80 to 248 atoms): 103 to 614 s each on 16 vCPUs (Intel Xeon)."]}